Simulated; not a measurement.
{"formula": "CaMgAgGe2", "space_group": "I-4m2", "property": "Bader charges", "method": {"name": "r²SCAN, with Bader's analysis of the density", "program": "our DFT code", "known_error": "In our tests on over 100 crystals, our DFT code's and VASP's mean charges of an element differed by 0.01 e in the median, and by about 0.3 e at most, in perchlorates, where our DFT code's match a calculation with all the electrons."}, "notes": ["A Bader charge is not an oxidation state: in a salt it's usually smaller, and in an alloy it also counts how the atoms share the space.", "Our own script averages the atoms' charges, and gives any maximum of the density on a bond between two like atoms of a non-metal or metalloid to those atoms.", "Electrons between the atoms, as in an electride, count as an atom's unless the density has a maximum there."], "values": {"mean_charges_e": {"Ca": 1.42, "Mg": 1.56, "Ag": -0.56, "Ge": -1.21}, "mean_basin_volumes_Å3": {"Ca": 14.9, "Mg": 6.5, "Ag": 24.6, "Ge": 29.2}}, "structure": {"cell": {"a": 4.29, "c": 11.344}, "sites": [["Ca", "2a", 0, 0, 0], ["Mg", "2c", 0, 0.5, 0.25], ["Ag", "2d", 0, 0.5, 0.75], ["Ge", "4e", 0, 0, 0.393]], "relaxed_in": "r²SCAN", "starting_structure": "a guess, made by putting other elements into another crystal's structure, and relaxing or resizing it with learned potentials"}, "ground_state": {"method": "r²SCAN", "program": "our DFT code", "energy_above_hull_meV_per_atom": 0, "magnetic_order": "none"}, "run_times": {"this_property": ["Our DFT code, r²SCAN single point with Bader charges (5 atoms, 864 k-points): 16 s on 4 vCPUs (AMD EPYC)."]}}